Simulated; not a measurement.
{"title": "I dissolved in Al, between its sites and at its vacancies", "series": ["I in elemental metals, at vacancies", "I in elemental metals, between the sites", "Light impurities in Al, at vacancies", "Light impurities in Al, between the sites"], "method": "Plane-wave PAW DFT in VASP 6.6.1, in a neutral periodic cell of the ideal crystal, of fixed size, with no spin–orbit coupling. The supercells have no spin, though PBEsol tested the guest's main structures for a moment. The learned potentials PET-MAD-S 1.6 and PET-OMat-S 1.0 proposed structures and shaped the optimiser's steps, and give none of the values. r²SCAN relaxed them with quicker settings: a coarse 2×2×2 k-mesh, a smearing of 0.2 eV, a cutoff of 400 eV, and softer PAW datasets, some with fewer semicore shells. Those also gave the guest's force constants, by central differences with the host held still. Its final energies are single points at 500 eV, with the recommended or harder datasets, on a 5×5×5 mesh in the coarse mesh's density (Harris's energy), extrapolated from a smearing of 0.1 eV to none. For those each structure was given any symmetry that it had within 0.1 Å, and stretched to those datasets' lattice, which was relaxed at 800 eV. r²SCAN+rVV10, PBEsol and RPBE gave single points at those structures on the coarse mesh, stretched to each one's own lattice (for r²SCAN+rVV10 only to first order, by the pressure), and take r²SCAN's correction for the mesh and its force constants. Each relaxed its own gases and elements.", "search": "Each potential relaxed the guest from starts all over the crystal and within 2.8 Å of each vacancy, and shook the lowest forms. r²SCAN screened the unlike low ones by single points, and relaxed the likeliest. A lower form can be missed, and the guest meets no other defect or guest. Twenty random cases were searched again, harder and from another seed but with the same potentials. They gave no lower interstitial, and one trap that was 0.04 eV lower. ", "definitions": "A solution energy is that of putting one guest atom in the crystal, in the lowest form found, and is positive where that costs energy. It's static unless it has the zero-point energies, of the guest and the gas alone. At a vacancy the guest may take the empty site or lie beside it, and the removed atom joins the host. A binding energy is that gained when an interstitial guest meets a vacancy that is already there. A solubility is the guests per host atom in equilibrium with 1 bar of each named gas, for an ideal gas and guests that don't meet. Above about −2 it only says how far the guest's activity must fall for the solution to be dilute, and any compound that the guest forms with the host would cap it. Values at a temperature count the guest's own harmonic vibrations and its equivalent places, but not the host's vibrations, expansion, melting or changes of phase, which can be worth a decade or two. A relaxation volume is the defect's swelling of the crystal at a fixed shape: the rise in the cell's pressure times its volume, over the bulk modulus for an even scaling of the perfect crystal. A free crystal's can differ much where the crystal is anisotropic or its atoms shift under pressure, and a small one even in sign. The strain energy is roughly what the even swelling would release, and hasn't been taken off.", "known_errors": "We found no sound measurement for this sort of guest and host, so these values are unchecked. In tests, a still finer mesh moved solution and binding energies by up to 0.07 eV (6%) in eight cases, harder datasets at 600 eV by up to 0.04 eV (1%) in six, and a self-consistent density moved five solution energies by up to 0.03 eV (1%). Seventeen metals' vacancies were within 3% of a second program's. The fine mesh's own correction can be 0.6 eV (20 to 60%), so the other methods, which borrow it, aren't wholly independent. The cell's size wasn't tested. Relaxation volumes come from the coarse mesh, and were up to 12% off for five interstitials, and probably about 20% for copper's vacancy, though one doubtful test gave 50%.", "doubts": ["Some of these results are doubtful; see the notes after them."], "host": {"name": "Al", "structure": "face-centred cubic", "space_group": "Fm-3m (225)", "r²SCAN lattice constants, Å": [3.986, 3.986, 3.986], "r²SCAN bulk modulus, under a uniform stretch with no relaxation, GPa": 94, "supercell": "108 sites, about 12 Å or more from their images"}, "forms": {"as an interstitial": {"solution energy, eV": {"from I₂ gas": {"static": {"r²SCAN": 6.55, "r²SCAN+rVV10": 6.32, "PBEsol": 5.21, "RPBE": 5.83}, "with zero-point energies": {"r²SCAN": 6.57, "r²SCAN+rVV10": 6.34, "PBEsol": 5.23, "RPBE": 5.84}}, "from HI, leaving H₂": {"static": {"r²SCAN": 6.63, "r²SCAN+rVV10": 6.39, "PBEsol": 5.3, "RPBE": 5.87}, "with zero-point energies": {"r²SCAN": 6.64, "r²SCAN+rVV10": 6.4, "PBEsol": 5.31, "RPBE": 5.88}}}, "agreement": "r²SCAN, r²SCAN+rVV10, PBEsol and RPBE put the static solution energy from I₂ gas from 5.21 to 6.55 eV, a spread of 20% of r²SCAN's value.", "log₁₀ of the solubility in this form": {"under I₂": {"100 °C": {"r²SCAN": -92.3, "r²SCAN+rVV10": -89.2, "PBEsol": -74.2, "RPBE": -82.5}, "400 °C": {"r²SCAN": -52.6, "r²SCAN+rVV10": -50.9, "PBEsol": -42.6, "RPBE": -47.2}, "800 °C": {"r²SCAN": -34.2, "r²SCAN+rVV10": -33.1, "PBEsol": -27.9, "RPBE": -30.8}}, "under HI and H₂": {"100 °C": {"r²SCAN": -94.0, "r²SCAN+rVV10": -90.7, "PBEsol": -76.0, "RPBE": -83.7}, "400 °C": {"r²SCAN": -53.8, "r²SCAN+rVV10": -52.0, "PBEsol": -43.8, "RPBE": -48.1}, "800 °C": {"r²SCAN": -35.1, "r²SCAN+rVV10": -33.9, "PBEsol": -28.8, "RPBE": -31.5}}}, "r²SCAN's lowest form": {"form": "The guest is on a site of Al, 0.01 Å from its centre. Site with no atom of its own within 0.7 Å: Al (2.8 Å from the guest). An atom of Al (3.1 Å from the guest) lies off the sites, or shares one. An atom of Al (3.1 Å from the guest) lies off the sites, or shares one.", "guest's nearest atoms' distances, Å": {"Al": [2.94, 2.97, 2.97, 2.97, 2.97, 2.98, 2.98, 3.06, 3.06, 3.06, 3.06, 3.09, 3.09]}, "guest's Bader charge, e": -1.06, "guest's Bader volume, Å³": 27.6, "quanta of the guest's vibrations, meV": [13, 13, 13], "relaxation volume, Å³": 45.6, "strain energy of the fixed cell, eV": 0.36, "atoms around the guest (x y z from it, Å)": "Al -2.08 0.00 -2.08; Al -0.01 2.10 -2.10; Al -2.10 2.10 -0.01; Al -0.01 -2.10 -2.10; Al -2.10 -2.10 -0.01; Al 2.10 0.00 -2.11; Al -2.11 0.00 2.10; Al -0.29 2.21 2.10; Al 2.10 2.21 -0.29; Al -0.29 -2.21 2.10; Al 2.10 -2.21 -0.29; Al 2.01 1.19 2.01; Al 2.01 -1.19 2.01"}}, "at a vacancy": {"lone vacancy's formation energy, eV": {"r²SCAN": 0.78, "r²SCAN+rVV10": 0.83, "PBEsol": 0.73, "RPBE": 0.58}, "solution energy, with the making of the vacancy, eV": {"from I₂ gas": {"static": {"r²SCAN": 3.28, "r²SCAN+rVV10": 3.02, "PBEsol": 2.34, "RPBE": 3.1}, "with zero-point energies": {"r²SCAN": 3.29, "r²SCAN+rVV10": 3.03, "PBEsol": 2.35, "RPBE": 3.12}}, "from HI, leaving H₂": {"static": {"r²SCAN": 3.36, "r²SCAN+rVV10": 3.08, "PBEsol": 2.43, "RPBE": 3.14}, "with zero-point energies": {"r²SCAN": 3.37, "r²SCAN+rVV10": 3.1, "PBEsol": 2.44, "RPBE": 3.16}}}, "binding energy, eV": {"static": {"r²SCAN": 4.06, "r²SCAN+rVV10": 4.14, "PBEsol": 3.6, "RPBE": 3.31}, "with zero-point energies": {"r²SCAN": 4.06, "r²SCAN+rVV10": 4.14, "PBEsol": 3.6, "RPBE": 3.31}}, "agreement": "r²SCAN, r²SCAN+rVV10, PBEsol and RPBE put the static binding energy from 3.31 to 4.14 eV, a spread of 20% of r²SCAN's value.", "log₁₀ of the vacancies per host atom that would trap half of the guests": {"100 °C": {"r²SCAN": -53.7, "r²SCAN+rVV10": -54.8, "PBEsol": -47.6, "RPBE": -43.5}, "400 °C": {"r²SCAN": -29.3, "r²SCAN+rVV10": -29.9, "PBEsol": -25.9, "RPBE": -23.6}, "800 °C": {"r²SCAN": -17.9, "r²SCAN+rVV10": -18.3, "PBEsol": -15.8, "RPBE": -14.4}}, "log₁₀ of the solubility in this form, with vacancies in equilibrium": {"under I₂": {"100 °C": {"r²SCAN": -49.2, "r²SCAN+rVV10": -45.6, "PBEsol": -36.5, "RPBE": -46.8}, "400 °C": {"r²SCAN": -29.2, "r²SCAN+rVV10": -27.3, "PBEsol": -22.2, "RPBE": -27.9}, "800 °C": {"r²SCAN": -19.9, "r²SCAN+rVV10": -18.7, "PBEsol": -15.5, "RPBE": -19.1}}, "under HI and H₂": {"100 °C": {"r²SCAN": -50.9, "r²SCAN+rVV10": -47.2, "PBEsol": -38.3, "RPBE": -48.0}, "400 °C": {"r²SCAN": -30.4, "r²SCAN+rVV10": -28.3, "PBEsol": -23.4, "RPBE": -28.8}, "800 °C": {"r²SCAN": -20.8, "r²SCAN+rVV10": -19.5, "PBEsol": -16.4, "RPBE": -19.8}}}, "in r²SCAN": {"form": "The guest is on a site of Al, 0.0 Å from its centre.", "guest's nearest atoms' distances, Å": {"Al": [2.95, 2.95, 2.95, 2.95, 2.95, 2.95, 2.95, 2.95, 2.95, 2.95, 2.95, 2.95]}, "guest's Bader charge, e": -1.32, "guest's Bader volume, Å³": 28.3, "quanta of the guest's vibrations, meV": [13, 13, 13], "relaxation volume, Å³": 14.6, "strain energy of the fixed cell, eV": 0.04, "atoms around the guest (x y z from it, Å)": "Al 2.09 0.00 2.09; Al 2.09 0.00 -2.09; Al -2.09 0.00 2.09; Al -2.09 0.00 -2.09; Al 0.00 2.09 2.09; Al 0.00 2.09 -2.09; Al 2.09 2.09 0.00; Al -2.09 2.09 0.00; Al 0.00 -2.09 2.09; Al 0.00 -2.09 -2.09; Al 2.09 -2.09 0.00; Al -2.09 -2.09 0.00"}}}, "notes_on_the_results": {"doubts": ["The fixed cell holds 0.36 eV of strain with the lowest interstitial, and in a larger one its energy would probably be lower by half of that or more."]}, "run_times": ["a perfect crystal, relaxed in r²SCAN in VASP, 3 runs (1 atoms): 31 to 73 s each on 32 vCPUs (AMD EPYC, Intel Xeon).", "a perfect crystal, relaxed in PBEsol in VASP, 2 runs (1 atoms): 27 to 30 s each on 32 vCPUs (AMD EPYC).", "a perfect crystal, relaxed in RPBE in VASP, 2 runs (1 atoms): 27 s each on 32 vCPUs (AMD EPYC).", "a perfect crystal, relaxed in r²SCAN+rVV10 in VASP, 2 runs (1 atoms): 52 to 121 s each on 32 vCPUs (AMD EPYC, Intel Xeon).", "a reference gas, relaxed in r²SCAN in VASP, with its vibrations, 3 runs (2 atoms): 191 to 381 s each on 16 vCPUs (AMD EPYC, Intel Xeon).", "a reference gas, relaxed in PBEsol in VASP, with its vibrations, 3 runs (2 atoms): 65 to 195 s each on 16 vCPUs (AMD EPYC).", "a reference gas, relaxed in RPBE in VASP, with its vibrations, 3 runs (2 atoms): 65 to 102 s each on 16 vCPUs (AMD EPYC).", "a reference gas, relaxed in r²SCAN+rVV10 in VASP, with its vibrations, 3 runs (2 atoms): 435 to 550 s each on 16 vCPUs (AMD EPYC, Intel Xeon).", "single points in r²SCAN and r²SCAN+rVV10 in VASP, with Bader charges by critic2, and r²SCAN's levels on the fine mesh, 6 runs (107 to 109 atoms): 731 to 2,528 s each on 32 vCPUs (AMD EPYC, Intel Xeon).", "a PBEsol single point in VASP, on the coarse mesh, 6 runs (107 to 109 atoms): 194 to 619 s each on 16 vCPUs (AMD EPYC, Intel Xeon).", "a RPBE single point in VASP, on the coarse mesh, 6 runs (107 to 109 atoms): 182 to 637 s each on 16 vCPUs (AMD EPYC, Intel Xeon).", "a search for forms and paths with the learned potential PET-MAD-S 1.6, which only proposes structures (109 atoms): 1,279 s on 8 vCPUs (Intel Xeon).", "a search for forms and paths with the learned potential PET-OMat-S 1.0, which only proposes structures (109 atoms): 757 s on 8 vCPUs (AMD EPYC).", "the choice of the next runs, with any further paths from the learned potential PET-MAD-S 1.6, 20 runs: 2 to 90 s each on 4 vCPUs (AMD EPYC).", "a r²SCAN single point in VASP, to screen a proposed structure, 98 runs (109 atoms): 180 to 1,141 s each on 16 vCPUs (AMD EPYC, Intel Xeon).", "a r²SCAN relaxation in VASP, with the guest's force constants, 5 runs (108 to 109 atoms): 672 to 1,624 s each on 32 vCPUs (AMD EPYC, Intel Xeon).", "a r²SCAN search for a saddle in VASP, with the guest's force constants and a descent to its ends, 14 runs (109 atoms): 739 to 3,232 s each on 32 vCPUs (AMD EPYC, Intel Xeon).", "a r²SCAN search for a saddle in VASP, from an elastic band, with the guest's force constants and a descent to its ends, 3 runs (109 atoms): 2,359 to 4,572 s each on 32 vCPUs (AMD EPYC, Intel Xeon).", "PBEsol single points in VASP, with and without spin, 3 runs (108 to 109 atoms): 437 to 926 s each on 16 vCPUs (AMD EPYC, Intel Xeon).", "a search for single sites' forms with the learned potential PET-MAD-S 1.6, which only proposes structures (107 atoms): 239 s on 4 vCPUs (AMD EPYC).", "a search for single sites' forms with the learned potential PET-OMat-S 1.0, which only proposes structures (107 atoms): 134 s on 4 vCPUs (AMD EPYC).", "a r²SCAN relaxation in VASP (107 atoms): 497 s on 32 vCPUs (Intel Xeon).", "a search for the guest's forms at a vacancy with the learned potential PET-MAD-S 1.6, which only proposes structures (108 atoms): 273 s on 8 vCPUs (AMD EPYC).", "a search for the guest's forms at a vacancy with the learned potential PET-OMat-S 1.0, which only proposes structures (108 atoms): 102 s on 8 vCPUs (AMD EPYC)."]}